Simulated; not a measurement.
{"formula": "Y2GeRuO8", "space_group": "C2", "property": "lattice thermal conductivity", "of": {"temperature_K": 300}, "method": {"name": "harmonic phonons by finite displacements in r²SCAN", "program": "Our DFT code for the forces and phonopy 4.13 for the interpolation, with our own scripts for the force constants and sums", "known_error": "In our tests of r²SCAN, 11 of 136 crystals with a measured structure had an imaginary mode, and in 7 crystals whose lowest mode was at 20i to 73i cm⁻¹, VASP's lay within 9 cm⁻¹ of it."}, "notes": ["Wavevectors q are in the reciprocal axes of the conventional cell. After ≡ comes the shortest equivalent one.", "The remaining notes are on the crystal's structure and ground state.", "r²SCAN can choose the wrong magnetic order, or give one to a crystal that really has none."], "caution": "The crystal's structure or ground state is in some doubt; see the notes after the results.", "structure": {"cell": {"a": 6.92, "b": 11.075, "c": 4.92, "beta": 131.24}, "sites": [["Y", "2a", 0, 0, 0], ["Y", "2b", 0, 0.2653, 0.5], ["Ge", "2a", 0, 0.5118, 0], ["Ru", "2b", 0, 0.724, 0.5], ["O", "4c", 0.1434, 0.8337, 0.4064], ["O", "4c", 0.1571, 0.4247, 0.9], ["O", "4c", 0.2183, 0.5976, 0.4112], ["O", "4c", 0.2259, 0.1712, 0.0533]], "relaxed_in": "r²SCAN", "starting_structure": "a guess, made by putting other elements into another crystal's structure, and relaxing or resizing it with learned potentials"}, "values": {"conductivity_W_per_m_K": null}, "ground_state": {"method": "r²SCAN", "program": "our DFT code", "energy_above_hull_meV_per_atom": 18, "magnetic_order": "antiferromagnetic"}, "notes_on_the_results": {"notes": ["No conductivity was calculated, since the Boltzmann equation needs every phonon to be real.", "There are imaginary modes at 1 of the 6 wavevectors that were calculated. The lowest calculated mode is 35i cm⁻¹ at the zone-boundary point q = (1, 0, 0) ≡ (0, 1, 0). It has 40% of its kinetic energy on Y, 25% on Ru, 24% on O and 12% on Ge, and moves the atoms mostly along a. So the crystal would distort at 0 K, unless zero-point motion prevents it. Heat can make such a structure stable, which harmonic phonons can't show.", "The remaining notes are on the crystal's structure and ground state.", "Without a U, the gap in r²SCAN of a compound with moments on an open d shell can be several times too narrow.", "The ground state leaves out spin–orbit coupling, which is strong on Ru, and can change or remove the moments, and with them the order and any gap."]}, "run_times": {"this_property": ["Our DFT code, r²SCAN single point, 171 runs (spin-polarised): from 34 s (24 atoms, 192 k-points) to 2.9 min (48 atoms, 96 k-points) on 16 vCPUs (AMD EPYC), summing to 5.1 h.", "Our DFT code, PBEsol+U single point, 4 runs (24 atoms, spin-polarised): from 18 s (3×3×3 k-mesh, light settings) to 27 s (32 k-points) on 4 vCPUs (AMD EPYC), summing to 88 s.", "Our DFT code, PBEsol+U single point, 2 runs (24 atoms, spin-polarised): 27 s (144 k-points) and 38 s (192 k-points) on 16 vCPUs (AMD EPYC).", "Our DFT code, PBEsol+U search for the lowest filling of the orbitals, 2 runs (24 atoms, 12 k-points, spin-polarised, light settings): 14 s each on 4 vCPUs (AMD EPYC).", "Our DFT code, PBEsol+U relaxation (24 atoms, 63 k-points, spin-polarised, 6 steps): 33 s on 16 vCPUs (AMD EPYC).", "Our DFT code, PBEsol+U single point with band energies, 2 runs (24 atoms, 144 k-points, spin-polarised): 25 s (bands at 10 k-points) and 68 s (bands at 147 k-points) on 16 vCPUs (AMD EPYC).", "Our DFT code, PBEsol+U DFPT permittivity and Born charges with their ground state (24 atoms, 144 k-points, further k-points of its own for the field's response, spin-polarised): 3.8 min on 16 vCPUs (AMD EPYC).", "phonopy, phonon spectrum and thermal properties from given force constants (12 atoms): 18 s on 4 vCPUs (Intel Xeon).", "phonopy, phonon density of states from given force constants (12 atoms): 8 s on 4 vCPUs (Intel Xeon).", "Together these used 83 vCPU-hours."]}}